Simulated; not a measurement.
{"material": "amorphous Si₅₀Mg₂₅Y₂₅ oxynitride with 7% N", "family": "silicate, aluminate and oxynitride glasses", "design": {"Al": 0, "Mg": 25, "Sr": 0, "La": 0, "Y": 25, "Sc": 0, "Ta": 0, "Ti": 0, "nitrogen": 7}, "nominal_atomic_percent": {"Si": 19.45, "Mg": 9.73, "Y": 9.73, "O": 56.81, "N": 4.28}, "method": "One small cell of this glass, which a learned potential quenched from the melt. r²SCAN in the DFT code relaxed the atoms without spin, in a cell whose volume the potential had set, and HSE06 was run on the result. A gap lies between a cell's highest filled and lowest empty levels at Γ, so tail and defect states count. The formation energy is from the elements' crystals and O₂ and N₂ molecules, with no correction. The quench is many orders of magnitude faster than any real melt's, and the glass has no hydrogen or pores, so a deposited film may be denser or lighter. This composition may crystallise, unmix or lose nitrogen when it is really melted.", "check_against_measurements": "None of these values has been checked against measurements.", "atoms_in_the_cell": {"Mg": 8, "N": 3, "O": 46, "Si": 16, "Y": 7}, "shows_crystalline_order": false, "formation_energy_ev_per_atom": -2.998, "r2scan_gap_ev": 4.154, "hse06_gap_ev": 5.094, "relaxation": {"converged": true, "steps": 8, "energy_change_ev": -0.11, "largest_force_left_ev_per_angstrom": 0.035}, "structure_from_the_learned_potential": {"cubic_cell_side_angstrom": 10.112, "positions_angstrom": {"Mg": [[0.996, 8.572, 4.484], [3.245, 6.842, 7.014], [5.937, 6.322, 8.465], [7.369, 3.571, 4.365], [5.881, 9.299, 1.566], [9.537, 6.356, 8.461], [3.825, 9.164, 4.402], [0.681, 6.589, 1.673]], "N": [[3.679, 4.858, 4.998], [2.694, 9.621, 8.182], [0.841, 3.371, 1.436]], "O": [[8.868, 4.948, 4.617], [2.228, 9.994, 4.929], [5.952, 1.274, 1.52], [1.149, 4.63, 6.028], [6.163, 5.586, 4.061], [2.741, 2.471, 6.435], [7.667, 6.341, 9.507], [0.253, 9.0, 9.418], [8.518, 8.209, 7.87], [1.857, 0.472, 1.212], [6.314, 7.166, 1.553], [8.849, 6.844, 1.906], [8.429, 1.388, 2.204], [2.475, 4.562, 9.853], [3.992, 6.626, 2.861], [0.242, 3.083, 9.052], [6.81, 3.595, 2.432], [9.404, 7.71, 5.276], [5.075, 4.918, 9.644], [4.376, 7.52, 8.549], [8.916, 4.934, 7.317], [8.702, 0.721, 8.885], [4.734, 9.86, 9.893], [9.328, 2.767, 6.045], [5.089, 0.059, 5.53], [2.792, 8.181, 0.438], [6.47, 1.431, 7.195], [3.886, 9.562, 2.434], [4.002, 2.552, 9.111], [1.756, 5.395, 3.058], [1.369, 8.243, 2.563], [7.84, 2.753, 0.133], [9.619, 0.097, 4.154], [7.25, 1.401, 4.497], [0.265, 5.677, 10.086], [1.705, 2.889, 3.945], [3.533, 3.524, 2.095], [1.275, 7.303, 7.667], [6.13, 3.773, 5.901], [7.62, 9.496, 5.956], [2.649, 7.326, 5.011], [0.232, 9.631, 6.838], [7.892, 8.784, 0.295], [7.306, 9.193, 3.143], [5.423, 6.325, 6.543], [3.359, 4.73, 7.524]], "Si": [[8.984, 8.785, 6.377], [1.962, 3.736, 2.626], [2.678, 4.052, 6.131], [0.898, 4.192, 10.069], [1.216, 8.867, 8.034], [8.765, 9.272, 9.134], [2.996, 6.094, 3.982], [7.174, 2.322, 1.515], [9.625, 4.404, 5.951], [3.786, 4.17, 9.035], [2.438, 9.127, 1.731], [6.573, 0.619, 5.813], [7.73, 7.171, 0.76], [3.695, 8.759, 9.293], [5.382, 5.13, 5.457], [8.181, 0.377, 3.513]], "Y": [[10.055, 1.535, 0.548], [5.222, 5.186, 1.882], [7.856, 6.951, 3.844], [4.129, 1.08, 7.405], [0.962, 1.461, 5.275], [3.856, 1.557, 1.037], [8.152, 2.803, 8.072]]}}, "structure_relaxed_by_dft": {"cubic_cell_side_angstrom": 10.112, "positions_angstrom": {"Mg": [[1.005, 8.581, 4.5], [3.246, 6.835, 7.019], [5.908, 6.328, 8.458], [7.368, 3.564, 4.393], [5.86, 9.29, 1.576], [9.557, 6.354, 8.43], [3.832, 9.144, 4.422], [0.73, 6.607, 1.629]], "N": [[3.693, 4.855, 4.972], [2.702, 9.617, 8.204], [0.86, 3.385, 1.409]], "O": [[8.883, 4.938, 4.601], [2.252, 9.986, 4.982], [5.949, 1.261, 1.536], [1.155, 4.609, 6.029], [6.173, 5.617, 4.067], [2.755, 2.47, 6.406], [7.66, 6.342, 9.482], [0.26, 9.043, 9.426], [8.543, 8.197, 7.878], [1.885, 0.467, 1.225], [6.324, 7.175, 1.536], [8.867, 6.85, 1.861], [8.428, 1.387, 2.213], [2.466, 4.586, 9.827], [3.973, 6.621, 2.846], [0.225, 3.083, 9.043], [6.794, 3.575, 2.468], [9.404, 7.707, 5.286], [5.077, 4.895, 9.627], [4.342, 7.497, 8.579], [8.921, 4.943, 7.293], [8.675, 0.733, 8.862], [4.73, 9.813, 9.933], [9.291, 2.773, 6.037], [5.105, 0.01, 5.56], [2.754, 8.156, 0.457], [6.451, 1.454, 7.18], [3.878, 9.536, 2.458], [3.974, 2.541, 9.104], [1.737, 5.392, 3.075], [1.352, 8.255, 2.58], [7.809, 2.779, 0.143], [9.642, 0.106, 4.138], [7.244, 1.39, 4.504], [0.252, 5.68, 10.059], [1.685, 2.844, 3.9], [3.537, 3.567, 2.1], [1.261, 7.306, 7.692], [6.164, 3.837, 5.936], [7.645, 9.51, 5.972], [2.649, 7.325, 5.005], [0.238, 9.633, 6.84], [7.893, 8.793, 0.278], [7.314, 9.179, 3.151], [5.383, 6.366, 6.526], [3.382, 4.718, 7.507]], "Si": [[8.997, 8.784, 6.394], [1.958, 3.743, 2.627], [2.694, 4.056, 6.122], [0.892, 4.201, 10.046], [1.222, 8.877, 8.037], [8.773, 9.292, 9.122], [2.99, 6.095, 3.977], [7.171, 2.316, 1.528], [9.626, 4.389, 5.94], [3.773, 4.162, 9.023], [2.437, 9.114, 1.748], [6.576, 0.61, 5.821], [7.73, 7.173, 0.733], [3.674, 8.741, 9.326], [5.386, 5.158, 5.456], [8.188, 0.372, 3.523]], "Y": [[10.086, 1.538, 0.567], [5.222, 5.181, 1.893], [7.895, 6.918, 3.816], [4.11, 1.082, 7.382], [0.973, 1.46, 5.293], [3.853, 1.566, 1.054], [8.134, 2.826, 8.069]]}}, "run_times": ["a learned potential's quench at 7 K/ps in LAMMPS, 4 melts to a run, 4 runs (401 atoms): 3,896 to 3,975 s each on 4 vCPUs (AMD EPYC).", "a learned potential's quench of 6 small cells in LAMMPS (82 atoms): 358 s on 4 vCPUs (AMD EPYC).", "r²SCAN relaxation, 6 runs (80 to 82 atoms): 26 to 46 s each on 16 vCPUs (AMD EPYC, Intel Xeon).", "r²SCAN single point, 6 runs (80 to 82 atoms): 5 to 10 s each on 16 vCPUs (AMD EPYC, Intel Xeon).", "HSE06 single point, 6 runs (80 to 82 atoms): 12 to 27 s each on 16 vCPUs (AMD EPYC, Intel Xeon)."]}